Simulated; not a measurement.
{"formula": "FrNpSe2", "space_group": "P6_3/mmc", "property": "effective masses", "method": {"name": "r²SCAN+rVV10 without spin–orbit coupling or phonons, as the bare bands' conductivity masses, averaged over each edge's carriers at 300 K", "program": "The DFT code and BoltzTraP2 26.3.1", "known_error": "We have no test on magnets or on f bands, whose masses depend strongly on the functional."}, "notes": ["A carrier's mass is the harmonic mean over directions.", "The distance to the next band is the least at one k-point, among the states within 0.1 eV of the edge.", "The masses are averaged over magnetic domains.", "The moments are held in their order, which a real crystal may have lost at 300 K. Another order, even of nearly the same energy, can halve or double a heavy mass.", "Values are capped at 50 mₑ. A heavier mass is only rough, and the interpolation's noise can make it far too light.", "In reality an actinide's 5f bands are much changed by spin–orbit coupling and by correlation, which are left out, so the figures for any edge that is made of them are only a rough guide.", "The remaining notes are on the crystal's structure and ground state.", "Nearly all the compounds of Fr from which the hull is built are copies of like elements' compounds, so a missing competing phase is likelier than usual.", "A partly filled 5f shell has several states in r²SCAN, and a calculation can end in one that is up to 0.1 eV per atom above the lowest, with another gap and another ranking of the magnetic orders.", "The ground state's moments on neptunium are the spins alone, without the orbital moments that spin–orbit coupling brings. The real moments on neptunium, and their order, may be quite different, or they may vanish.", "r²SCAN puts the filled 5f levels of neptunium too high and the empty ones too low, so the real gap may be much wider than r²SCAN's.", "The ground state's two gaps alone don't show whether spin–orbit coupling has inverted the bands.", "With spin–orbit coupling a gap in r²SCAN+rVV10 is usually too narrow, unless the bands are inverted, so it needn't be nearer the real one than the gap without.", "r²SCAN+rVV10 can choose the wrong magnetic order, or give one to a crystal that really has none."], "caution": "Some of these results are doubtful; see the notes after them.", "values": {"electron_mass_mₑ": 0.54, "electron_masses_by_direction_mₑ": {"in the ab plane": 0.43, "along c": 1.2}, "electron_density_of_states_mass_mₑ": 1.3, "effective_density_of_conduction_states_at_300_K_per_cm3": 3.7e+19, "conduction_bottom_at": "M", "distance_to_the_next_conduction_band_of_its_spin_eV": 0.35, "hole_mass_mₑ": 1.6, "hole_masses_by_direction_mₑ": {"in the ab plane": 1.1, "along c": "over 50"}, "hole_density_of_states_mass_mₑ": 1.8, "effective_density_of_valence_states_at_300_K_per_cm3": 6.2e+19, "valence_top_at": "Γ", "distance_to_the_next_valence_band_of_its_spin_eV": 0.21}, "structure": {"cell": {"a": 4.349, "c": 16.968}, "sites": [["Fr", "2c", "1/3", "2/3", 0.25], ["Np", "2a", 0, 0, 0], ["Se", "4f", "1/3", "2/3", 0.5933]], "relaxed_in": "r²SCAN+rVV10", "starting_structure": "a guess, made by putting other elements into another crystal's structure, with its cell estimated from like compounds, by learned potentials and a fit to DFT's volumes"}, "ground_state": {"method": "r²SCAN+rVV10", "program": "dft", "energy_above_hull_meV_per_atom": 0, "magnetic_order": "antiferromagnetic"}, "notes_on_the_results": {"notes": ["Spin–orbit coupling, which is left out, takes much of r²SCAN+rVV10's gap, so the real masses may be far from these, and even several times lighter.", "Holes, whose edge lies at Γ: 1.08 mₑ in the ab plane and 73 along c, with a harmonic mean of 1.61. Their density-of-states mass, with all bands and valleys, is 1.82 mₑ. At the edge's own wavevector, the next band of its spin lies 0.27 eV lower. Among the states within 0.1 eV of the edge, that vertical distance falls to about 0.21 eV.", "The gap of these bands, 0.75 eV, is well under HSE06's, 1.53, so their edges may be other states than the real ones, or have other shapes.", "The remaining notes are on the crystal's structure and ground state.", "A distortion to a lower symmetry shifts atoms by up to 0.01 Å, which is averaged out in the structure that is given."]}, "run_times": {"this_property": ["r²SCAN+rVV10 single point with band energies, 6 runs (8 atoms, 324 k-points, spin-polarised): from 2.8 min (bands at 35 k-points) to 6.2 min (bands at 263 k-points) on 16 vCPUs (Intel Xeon), summing to 28 min.", "BoltzTraP2, band interpolation and Boltzmann transport (8 atoms, 8 bands, 603 irreducible k-points): 37 s on 4 vCPUs (Intel Xeon).", "Together these used 7.4 vCPU-hours."]}}